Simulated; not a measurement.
{"property": "segregation of a dopant, solute or vacancy to a planar fault", "host": "RuAl", "host_structure": "B2", "fault": "antiphase boundary on (1 1 0), with a shift of 1/2[1 -1 1]", "guest": "Mn on a site of Ru", "series": ["Guests on sites of Ru at the antiphase boundary on (1 1 0), with a shift of 1/2[1 -1 1] in B2 RuAl"], "definition": "A segregation energy is that of the cell with the guest at a site, less that with it at the reference, 11.6 Å from the fault's middle. A negative one means that the fault binds the guest. As the clean fault relaxed, its two sides moved 0.6 Å sideways from the ideal structure's.", "method": "r²SCAN, with plane waves and PAW, in a fixed periodic cell of 132 sites, in which the faults lie 23 Å apart and the guest 8.4 Å from its images. The learned potential PET-MAD, which knows no charge, relaxed 15 starts, with the guest or its neighbours pushed off each site. r²SCAN relaxed every atom, from each ideal site, keeping each start's symmetry. The plane waves faded out smoothly about a cutoff of 480 eV, with Gaussian smearing of 0.2 eV, and energies are taken to zero width. It was relaxed on 3×3×1 k-points, and its energy is on 9×8×2. The DFT code's search for lower electronic states ran on each final structure, on the coarser mesh, and included magnetic ones. PBEsol and RPBE repeated the main sites as single points on r²SCAN's structures, at 360 and 360 eV. The structures were scaled by 0.998 for PBEsol and 1.013 for RPBE, which brings the pure host to that functional's own volume. There is no spin–orbit coupling, and no vibration or temperature. Neighbours are listed out to 3.15 Å, or to 1.22 times the nearest one's distance if that is more.", "known_errors": "These segregation energies haven't been checked against measurements. Wider or longer cells, or denser k-meshes, moved the energies of ten substitutional solutes in nonmagnetic elemental metals by 0.005 eV (5%) on average, and at most by 0.02. Larger cells weren't tried in compounds. A search with three times the starts and no symmetry changed one of 13 cases drawn at random, none of them an interstitial, by over 0.01 eV. That was Ni in TiN, by 0.06, which can leave its site in several directions. A metal's expansion is an estimate, corrected by the finer mesh's stress and a guessed stiffness, and can differ by 0.05 Å from its relaxed structure's.", "segregation_energy_on_the_site_nearest_the_fault's_middle_eV": {"r2SCAN": 0.284, "PBEsol": 0.151, "RPBE": 0.201}, "agreement": "The methods agree on the sign. They span 0.133, or 63% of their mean size.", "lowest_site_near_the_fault": {"height_ang": -5.28, "segregation_energy_eV": {"r2SCAN": -0.053, "PBEsol": -0.05, "RPBE": -0.045}}, "sites": [{"height_ang": -0.97, "segregation_energy_eV": {"r2SCAN": 0.284, "PBEsol": 0.151, "RPBE": 0.201}, "r2SCAN": {"without_the_guest": {"neighbours_ang": "2 Al at 2.578, 2 Al at 2.598, 2 Ru at 2.627, 2 Al at 2.670, 1 Al at 2.761, 2 Ru at 2.983, 1 Ru at 3.026, 1 Ru at 3.058"}, "neighbours_ang": "1 Ru at 2.615, 1 Ru at 2.621, 2 Al at 2.638, 2 Al at 2.684, 2 Al at 2.713, 1 Al at 2.835, 1 Ru at 2.912, 2 Ru at 2.963, 1 Ru at 2.994", "move_off_the_site_ang": 0.05, "moment_muB": 3.42, "segregation_on_the_coarser_mesh_eV": 0.319}}, {"height_ang": -3.16, "segregation_energy_eV": {"r2SCAN": 0.193, "PBEsol": 0.153, "RPBE": 0.164}, "r2SCAN": {"without_the_guest": {"neighbours_ang": "2 Al at 2.525, 4 Al at 2.583, 2 Al at 2.588, 3 Ru at 2.983, 1 Ru at 2.998, 1 Ru at 3.026, 1 Ru at 3.058"}, "neighbours_ang": "2 Al at 2.650, 6 Al at 2.667, 1 Ru at 2.869, 1 Ru at 2.876, 2 Ru at 2.902, 1 Ru at 3.002, 1 Ru at 3.016", "move_off_the_site_ang": 0.05, "moment_muB": 3.4, "segregation_on_the_coarser_mesh_eV": 0.231}}, {"height_ang": -5.28, "segregation_energy_eV": {"r2SCAN": -0.053, "PBEsol": -0.05, "RPBE": -0.045}, "r2SCAN": {"without_the_guest": {"neighbours_ang": "2 Al at 2.574, 4 Al at 2.580, 2 Al at 2.585, 3 Ru at 2.982, 2 Ru at 2.986, 1 Ru at 2.998"}, "neighbours_ang": "2 Al at 2.666, 5 Al at 2.674, 1 Al at 2.676, 2 Ru at 2.893, 3 Ru at 2.904, 1 Ru at 2.914", "move_off_the_site_ang": 0.0, "moment_muB": 3.41, "segregation_on_the_coarser_mesh_eV": -0.042}}, {"height_ang": -9.5, "segregation_energy_eV": {"r2SCAN": -0.011}, "r2SCAN": {"without_the_guest": {"neighbours_ang": "8 Al at 2.584, 5 Ru at 2.982, 1 Ru at 2.985"}, "neighbours_ang": "6 Al at 2.672, 2 Al at 2.677, 2 Ru at 2.892, 4 Ru at 2.907", "move_off_the_site_ang": 0.0, "moment_muB": 3.43, "segregation_on_the_coarser_mesh_eV": -0.015}}, {"height_ang": -11.61, "role": "the reference", "stands_at_eV": 0.0, "r2SCAN": {"without_the_guest": {"neighbours_ang": "8 Al at 2.583, 6 Ru at 2.983"}, "neighbours_ang": "8 Al at 2.671, 2 Ru at 2.895, 2 Ru at 2.905, 2 Ru at 2.911", "move_off_the_site_ang": 0.0, "moment_muB": 3.42}}], "relaxation_volume_at_the_reference_from_the_cell's_pressure_r2SCAN_ang3": 1.6, "clean_fault_r2SCAN": {"energy_mJ_per_m2": 610, "expansion_along_the_normal_ang": 0.17, "volume_for_each_site_ang3": 13.37}, "perfect_crystal_r2SCAN": {"space_group": "Pm-3m (221)", "unstrained_cell_to_which_the_indices_refer": {"a_ang": 2.983, "b_ang": 2.983, "c_ang": 2.983, "alpha": 90.0, "beta": 90.0, "gamma": 90.0}, "bulk_modulus_at_fixed_shape_and_sites_GPa": 220}, "structures_r2SCAN": {"about": "The atoms are those nearest the guest, in Å from it, with z along the fault's normal.", "cell_ang": [[0.0, 8.438, 0.0], [-8.95, 0.0, 0.0], [-1.492, 0.559, 23.374]], "at_a_height_of_-0.97_ang": ["Mn 0.000 0.000 0.000", "Ru 1.491 0.475 2.095", "Ru -1.503 0.474 2.094", "Al -1.531 2.145 -0.096", "Al 1.531 2.146 -0.096", "Al 1.553 -2.186 -0.123", "Al -1.551 -2.187 -0.123", "Al 1.530 -0.059 -2.239", "Al -1.530 -0.059 -2.239", "Al -0.005 -1.628 2.321", "Ru 0.000 2.020 -2.098", "Ru -2.962 -0.039 -0.002", "Ru 2.964 -0.037 0.001", "Ru -0.001 -2.132 -2.103", "Al -0.007 2.563 2.273", "Al 2.975 -1.639 2.289", "Al -2.988 -1.637 2.289", "Ru 0.001 4.196 0.038", "Ru 2.981 2.051 -2.162", "Ru -2.984 2.051 -2.162", "Ru 0.001 -0.051 -4.279", "Ru 2.988 -2.171 -2.174", "Ru -2.989 -2.171 -2.174", "Al -0.007 0.499 4.325", "Ru 1.479 -3.728 2.136", "Ru -1.492 -3.727 2.138", "Al 2.981 2.587 2.288", "Al -2.993 2.585 2.288"], "at_the_reference": ["Mn 0.000 0.000 0.000", "Al -1.539 2.182 0.000", "Al -1.539 -2.182 0.000", "Al 1.539 2.182 0.000", "Al 1.539 -2.182 0.000", "Al -1.538 -0.003 2.184", "Al 1.538 0.003 -2.184", "Al -1.540 0.002 -2.186", "Al 1.540 -0.002 2.186", "Ru 2.895 0.000 0.001", "Ru -2.895 0.000 -0.001", "Ru -0.003 -2.052 -2.056", "Ru 0.003 2.052 2.056", "Ru -0.003 2.060 -2.057", "Ru 0.003 -2.060 2.057", "Ru -2.982 2.108 2.112", "Ru 0.000 -4.219 0.000", "Ru 2.982 -2.108 -2.112", "Ru 2.988 2.107 2.112", "Ru -2.988 -2.107 -2.112", "Ru -2.983 -2.115 2.112", "Ru 2.983 2.115 -2.112", "Ru -2.988 2.114 -2.112", "Ru 2.988 -2.114 2.112", "Ru -0.003 0.001 -4.227", "Ru 0.003 -0.001 4.227"]}, "run_times": ["r²SCAN relaxation of the perfect crystal, in the DFT code (2 atoms): 15 s on 8 vCPUs (AMD EPYC).", "a search of a boundary's structures on the learned potential PET-MAD (22 atoms): 35 s on 16 vCPUs (Intel Xeon).", "r²SCAN relaxation of a fault, with single points of it and of the perfect crystal, in the DFT code (22 atoms): 581 s on 16 vCPUs (AMD EPYC).", "a search of a guest's sites and forms on the learned potential PET-MAD (132 atoms): 59 s on 16 vCPUs (AMD EPYC).", "r²SCAN runs of the wide cell without a guest, in the DFT code, 2 runs (132 atoms): 280 to 456 s each on 16 vCPUs (AMD EPYC).", "r²SCAN relaxation and single point of a guest at one site, in the DFT code, 5 runs (132 atoms): 897 to 1,220 s each on 32 vCPUs (AMD EPYC).", "PBEsol search for the perfect crystal's volume, in the DFT code (2 atoms): 6 s on 8 vCPUs (AMD EPYC).", "PBEsol single points on r²SCAN's structures, in the DFT code (132 atoms): 638 s on 16 vCPUs (Intel Xeon).", "PBEsol single points on r²SCAN's structures, in the DFT code, 3 runs (132 atoms): 456 to 560 s each on 32 vCPUs (AMD EPYC, Intel Xeon).", "RPBE search for the perfect crystal's volume, in the DFT code (2 atoms): 9 s on 8 vCPUs (AMD EPYC).", "RPBE single points on r²SCAN's structures, in the DFT code (132 atoms): 627 s on 16 vCPUs (Intel Xeon).", "RPBE single points on r²SCAN's structures, in the DFT code, 3 runs (132 atoms): 470 to 1,556 s each on 32 vCPUs (AMD EPYC, Intel Xeon)."]}